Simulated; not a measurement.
{"formula": "Ag2SiAs2", "space_group": "I-42d", "property": "second-order optical susceptibility", "method": {"name": "r²SCAN perturbation theory to third order, for the electrons at low frequency with the ions held", "program": "The DFT code, with our own scripts for the figures over directions", "known_error": "The error of these figures isn't known, since our tests against measurement counted no such run."}, "notes": ["The response has local fields but no excitons, and keeps r²SCAN's own gap, which is about 0.4 eV on its k-mesh, though a mesh can miss the band edges."], "caution": "Some of these results are doubtful; see the notes after them.", "values": {"powder_d_pm_per_V": null, "largest_d_with_pump_and_harmonic_polarised_alike_pm_per_V": null}, "structure": {"cell": {"a": 6.812, "c": 8.878}, "sites": [["Ag", "8d", 0.4434, 0.25, 0.125], ["Si", "4a", 0, 0, 0], ["As", "8d", 0.8255, 0.25, 0.125]], "relaxed_in": "r²SCAN", "starting_structure": "a guess, made by putting other elements into another crystal's structure, and relaxing or resizing it with learned potentials"}, "ground_state": {"method": "r²SCAN", "program": "dft", "energy_above_hull_meV_per_atom": 56, "magnetic_order": "none"}, "notes_on_the_results": {"notes": ["This run failed a check, so its figures are only in these notes, as calculated, and aren't given as values. In r²SCAN the least direct gap is only 0.37 eV, under our limit of 0.7 eV, below which a response of third order depends strongly on the gap, and may not be converged.", "d = χ⁽²⁾/2 in pm/V, with x, y and z along a, b and c: d₁₄ = +60.3, and symmetry gives the rest.", "Kurtz and Perry's root mean square over orientations, as for a powder, is 51.0 pm/V. With the pump and its harmonic polarised alike, d reaches 69.7 pm/V, at θ = 55° from z and φ = 45° from x.", "The electrons' refractive index at low frequency is 3.700 for light polarised across c and 3.815 along it. Miller's ratio, the powder's d over the cube of the mean susceptibility of 13.0, is 0.023 pm/V. The run bounds its own numerical error at 0.31 pm/V in an entry of d.", "A vibration at Γ is imaginary, at 38i cm⁻¹, so in r²SCAN the crystal would distort, unless zero-point motion or heat holds it. The values are for the structure as it stands.", "The remaining notes are on the crystal's structure and ground state.", "In r²SCAN, a gap as narrow as this crystal's is often half the real one, or less."]}, "run_times": {"this_property": ["r²SCAN DFPT Raman tensors and χ⁽²⁾ with their ground state (10 atoms, 4×4×4 k-mesh, 7×7×7 k-mesh for the density and further k-points of its own for the field's response): 12 min on 16 vCPUs (Intel Xeon)."]}}